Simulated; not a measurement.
{"property": "structure and energy of a dislocation's core", "host": "AlP", "host_structure": "zinc-blende", "dislocation": "Frank partial of interstitial type", "burgers_vector": "1/3⟨111⟩, 3.16 Å long", "line": "⟨110⟩", "fault_plane": "{111}", "form": "Al core: 5/7 ring, with every atom fourfold; P core: a bonding that a classical potential proposed (rings as seen along the line)", "series": "The Frank partial of interstitial type by host and by form, and the dislocations of AlP.", "cell": "A periodic cell of 312 atoms, 7.7 Å long along the line, has two straight dislocations of opposite sign, joined by a ribbon of extrinsic stacking fault. Each lies 20 Å from the nearest other, and the cell was strained to cancel its mean stress, except along the line. The two cores are chemically unlike, and can carry opposite charges, which shifts each one's electrostatic potential.", "method": "Plane-wave PAW DFT, at 0 K, with no vibrations or spin–orbit coupling. Every run has a cutoff of 330 eV (the middle of its fade, and below the program's default for many elements) and Gaussian smearing of 0.01 eV. r²SCAN relaxed the structures, at its own lattice. The values in HSE06 and a dielectric-dependent r²SCAN hybrid (13.6% exact exchange, which is 1/ε∞ in r²SCAN) are single points on those. Each supercell's energy follows the DFT code's search for lower electronic states, magnetic ones included. Forces are under 0.005 eV/Å on a 1×1×2 k-mesh that is shifted by a quarter step. The final energies and bands are on Γ-centred meshes, of 1×1×6 in r²SCAN, and 1×1×4 in HSE06 and the dielectric-dependent r²SCAN hybrid.", "search": "Classical potentials, fitted to other crystals of this sort or to this one, relaxed 7854 starts from elasticity, some after heating. DFT relaxed 3 of their low or well-known forms. The learned potential PET-MAD then relaxed 480 random leaps from the lowest, and DFT relaxed 3 of its other forms. Only neutral, stoichiometric cells of this period were tried.", "definition": "Energies are for each Å of one dislocation, as the mean of the two. The excess is over the same atoms in the perfect crystal, and depends on this cell. The core's energy is that less the array's anisotropic elastic energy and the fault's, such that a lone dipole of width d along x has 2 E_core + 2 K ln(d/b) + γd. So it depends on the choice of b as the core's radius. The excess volume is the cell's over the crystal's for the same atoms, at the crystal's length along the line. Forms are compared by the core's energy, with r²SCAN's elastic and fault energies in every method.", "known_errors": "This kind of calculation missed its check against measurements. Only 4 of 11 HSE06 level depths were within a factor of 1.5 (median error 61%), and those of partials in CdTe, ZnSe and GaN, which charge each other in these cells, were 680–850% too deep. r²SCAN matched 9 of 11 imaged forms, no better than guessing, missing AlN's edge and GaN's mixed core. Two spacings in CdTe were 1% and 11% too wide. Energies and bond lengths are unchecked. For the lowest forms of 12 partials and Lomer dislocations, a cell with 1.8 times the atoms changed the core's energy by 0.005 eV/Å (2%) on average, and the array's HSE06 gap by 0.05 eV (5%). Split and metallic cores can change several times as much. In 19 random cases, twice as many leaps from another seed found a lower form twice, by up to 0.015 eV/Å (4%), and once missed the first search's, by 0.07 eV/Å (12%). In 58 tests of r²SCAN, PBEsol and RPBE on small cells, these settings gave forces within 0.5% of those at 600 eV with the default cores.", "excess_energy_eV_per_ang": {"r²SCAN": 1.227, "HSE06": 1.208, "dielectric-dependent r²SCAN hybrid": 1.263}, "agreement": "They span 0.055 eV/Å, or 4% of their mean size.", "in_r²SCAN": {"core_energy_eV_per_ang": 1.004, "elastic_energy_eV_per_ang": 0.211, "prefactor_K_eV_per_ang": 0.36, "fault_energy_mJ_per_m2": 19, "excess_volume_ang3_per_ang": -0.1, "crystal": {"lattice_ang": {"a": 5.478}, "stiffness_GPa": {"C11": 137, "C12": 67, "C44": 67}}}, "forms": {"energy_over_r²SCAN's_lowest_form_eV_per_ang": {"Al core: 5/7 ring, with every atom fourfold; P core: a bonding that the learned potential proposed (rings as seen along the line)": {"r²SCAN": 0.0, "HSE06": 0.0, "dielectric-dependent r²SCAN hybrid": 0.0}, "Al core: 5/7 ring, with every atom fourfold; P core: a bonding that a classical potential proposed (rings as seen along the line)": {"r²SCAN": 0.024, "HSE06": 0.023, "dielectric-dependent r²SCAN hybrid": 0.024}}, "agreement": "No method puts another form more than 0.005 eV/Å below r²SCAN's lowest.", "starts_that_gave_no_form_of_their_own": {"5/7 ring, with every atom fourfold": "It became another, higher form."}}, "Kohn_Sham_levels": {"about": "In eV above the perfect crystal's valence edge, as the potential at the atoms farthest from the cores places it, and at the mesh's k-points. Each lowest_empty_level includes any fall that r²SCAN finds on a mesh with 3×3 points across the line, which catches valleys away from Γ. They include the shifts from the array's strain and its fault. Where has_gap is false, bands overlap or are partly filled. bands has up to four filled and four empty ones that reach into the gap (in a magnetic cell each is one spin's), each as its lowest and highest level, its filling, and at its end nearest mid-gap its shares within 2.3 bonds of the Al core and the P core (where an even spread gives 0.11).", "r²SCAN": {"crystal's_gap": 1.92, "highest_filled_level": 1.14, "lowest_empty_level": 1.41, "has_gap": true}, "HSE06": {"crystal's_gap": 2.28, "highest_filled_level": 1.26, "lowest_empty_level": 1.76, "has_gap": true, "sum_of_the_moments'_sizes_muB": 0.34, "bands": [[0.37, 0.55, 1.0, 0.0, 0.9], [0.37, 0.55, 1.0, 0.0, 0.9], [0.55, 1.26, 1.0, 0.91, 0.0], [0.55, 1.26, 1.0, 0.91, 0.0], [1.76, 2.35, 0.0, 0.92, 0.0], [1.76, 2.35, 0.0, 0.92, 0.0]]}, "dielectric-dependent r²SCAN hybrid": {"crystal's_gap": 2.58, "highest_filled_level": 1.22, "lowest_empty_level": 2.07, "has_gap": true, "sum_of_the_moments'_sizes_muB": 0.42}}, "structure_in_r²SCAN": {"about": "z is along the line, and y normal to {111}. The atoms nearest to a core are given as element, x, y and z in Å from its middle, and Löwdin charge in e (less the cell's mean). Atoms count as bonded within 1.2 times the crystal's bond, and like ones that share no unlike neighbour within 1.22 times their covalent radii's sum and 1.4 bonds (1.5 if both lack a neighbour). A core is named after the element of most of its oddly bonded atoms.", "cell_ang": [[20.18, -20.45, -0.08], [20.28, 20.45, -0.07], [0.0, 0.0, 7.75]], "Al core": {"period_ang": 3.87, "in_7.75_ang_of_line": {"rings_of_3_4_5_or_7_atoms": {"5": 4, "7": 6}, "atoms_without_their_four_usual_neighbours": {"Al bonded to 2 Al and 2 P": 4}}, "shortest_and_longest_bonds_ang": {"Al–P": [2.3, 2.56], "Al–Al": [2.58, 2.69]}, "least_and_greatest_bond_angle_deg": [82, 138], "least_and_greatest_Voronoi_volume_percent_over_the_crystal's": [-10.2, 11.1], "electron's_potential_energy_around_it_over_the_far_atoms'_eV": 0.01, "atoms": ["Al 0.61 -0.89 7.22 0.16", "Al 0.61 -0.90 3.35 0.16", "Al 1.30 0.75 1.49 0.14", "Al 1.31 0.75 5.36 0.14", "P -1.40 -1.70 2.36 -0.38", "P -1.40 -1.70 6.23 -0.38", "Al -2.38 -0.61 0.37 0.39", "Al -2.39 -0.61 4.24 0.39", "P -2.24 1.93 0.13 -0.39", "P -2.24 1.93 4.00 -0.39", "P 1.02 3.01 1.90 -0.37", "P 1.03 3.01 5.77 -0.37", "P 2.31 -2.49 7.58 -0.39", "P 2.31 -2.49 3.71 -0.39", "Al -0.23 3.41 7.73 0.41", "Al -0.23 3.41 3.85 0.41", "P 3.57 0.37 1.74 -0.38", "P 3.58 0.37 5.61 -0.38", "Al 3.51 -1.93 1.77 0.40", "Al 3.52 -1.93 5.65 0.41", "Al -1.28 -4.14 2.18 0.40", "Al -1.28 -4.14 6.06 0.40", "Al -3.42 2.74 2.06 0.38", "Al -3.42 2.74 5.93 0.38"]}, "P core": {"period_ang": 7.75, "in_7.75_ang_of_line": {"rings_of_3_4_5_or_7_atoms": {"4": 2, "5": 4, "7": 8}, "atoms_without_their_four_usual_neighbours": {"Al bonded to 5 P": 2, "P bonded to 2 Al and 2 P": 2, "P bonded to 3 Al and 1 P": 2}}, "shortest_and_longest_bonds_ang": {"Al–P": [2.26, 2.66], "P–P": [2.18, 2.21]}, "least_and_greatest_bond_angle_deg": [75, 167], "least_and_greatest_Voronoi_volume_percent_over_the_crystal's": [-13.5, 14.0], "electron's_potential_energy_around_it_over_the_far_atoms'_eV": 0.01, "atoms": ["P -0.61 0.26 0.45 -0.23", "P -0.89 -0.31 3.44 -0.01", "Al 1.00 0.10 6.16 0.35", "Al 1.18 0.45 2.12 0.37", "P -0.95 -1.37 5.36 -0.24", "P -1.39 -1.43 1.63 0.01", "P 2.30 -0.55 4.04 -0.38", "P 2.40 -0.65 0.19 -0.39", "Al -2.57 1.43 3.74 0.38", "P 1.06 2.75 5.91 -0.39", "Al -2.53 1.55 0.05 0.37", "P 1.19 2.94 2.04 -0.39", "Al -3.32 -1.24 5.70 0.38", "P -3.57 1.01 5.78 -0.40", "Al 2.31 -3.01 3.84 0.39", "Al 2.33 -3.07 7.74 0.39", "Al -0.98 -3.78 5.56 0.37", "Al -3.71 -1.27 1.76 0.37", "Al 0.15 3.92 3.96 0.39", "Al 0.15 3.93 0.07 0.39", "P -3.83 1.00 1.86 -0.40", "Al -1.03 -3.82 1.75 0.37", "P 0.18 -4.29 7.56 -0.39", "P -2.20 3.73 3.83 -0.40", "P 0.22 -4.35 3.67 -0.39", "P -2.21 3.83 7.75 -0.40"]}}, "run_times": ["r²SCAN relaxations of a clean dipole's atoms and cell, in the DFT code, 5 runs (312 atoms): 441 to 705 s each on 16 vCPUs (AMD EPYC).", "r²SCAN band edges of a clean dipole, in the DFT code, 2 runs (312 atoms): 47 to 83 s each on 16 vCPUs (AMD EPYC).", "r²SCAN band edges of a clean dipole, in the DFT code (312 atoms): 27 s on one H100.", "r²SCAN single point of a clean dipole, with a search for lower electronic states, in the DFT code (312 atoms): 982 s on 16 vCPUs (AMD EPYC).", "HSE06 single point of a clean dipole, with a search for lower electronic states, in the DFT code (312 atoms): 49 s on one H200.", "dielectric-dependent r²SCAN hybrid single point of a clean dipole, with a search for lower electronic states, in the DFT code (312 atoms): 113 s on one H200.", "r²SCAN relaxations of the stacking fault alone, in the DFT code (14 atoms): 44 s on 8 vCPUs (AMD EPYC).", "a search for other forms of the cores, with the learned potential PET-MAD, 3 runs (312 atoms): 484 to 618 s each on 16 vCPUs (AMD EPYC).", "r²SCAN single point of the perfect supercell, with a search for lower electronic states, in the DFT code (288 atoms): 145 s on 16 vCPUs (AMD EPYC).", "HSE06 single point of the perfect supercell, with a search for lower electronic states, in the DFT code (288 atoms): 24 s on one H200.", "dielectric-dependent r²SCAN hybrid single point of the perfect supercell, with a search for lower electronic states, in the DFT code (288 atoms): 34 s on one H200."]}